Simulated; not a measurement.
{"property": "nucleation of a metal on a surface: a small cluster, flat against heaped", "metal": "Ag", "atoms": 3, "substrate": "4H-SiC(0001), with one H on each top Si atom", "series": ["Ag clusters on 4H-SiC(0001), with one H on each top Si atom, by the number of atoms", "Clusters of 3 atoms on 4H-SiC(0001), with one H on each top Si atom, by the metal", "Clusters of 3 Ag atoms, by the substrate"], "slab": "The slab was cut from the bulk crystal, with 4 bilayers and an H-capped back. The lowest bilayer and its H are held. Its cell has 120 atoms. It ends on a hexagonally stacked bilayer, which is one of this polytype's two sorts of terrace.", "method": "Plane-wave PAW DFT, with a dipole correction, a 2×2 k-mesh and 0.03 eV of Gaussian smearing, from which the energies are extrapolated to none. r²SCAN+rVV10 (cutoff 510 eV) chose the structures. PBEsol (510 eV) and rev-vdW-DF2 (510 eV) relaxed those again wherever they give a value, with no wider search. All are on r²SCAN+rVV10's lattice. In the DFT code each final energy had a search for lower electronic states with collinear spins, which doesn't try every magnetic order. There is no spin–orbit, zero-point or thermal term, and no vibrations were calculated. The free atom is in each method's lowest state, which needn't be the real atom's.", "search": "The learned potentials PET-MAD-S v1.6.0 and PET-OMat-S v1.0.0 (with D3) and a third one relaxed 386 random, grown and altered starts, and any that split or came within 4.3 Å of its periodic image was dropped. r²SCAN+rVV10 at 450 eV on a 1×1 k-mesh shifted off Γ began to relax 13 of their low structures, and went on with 7, of which 3 had the full settings. A potential also chose some of the relaxations' steps, but every structure here ends on DFT's own forces (at most 0.06 eV/Å, or 0.08 in the other relaxed methods).", "definitions": "A cluster is heaped if an atom sits on top of others, or stands over 1.2 Å above one and clearly further from the slab, so an upright one counts. Any other is called flat, and can be tilted, puckered or even three-dimensional. Either may be a saddle. One under which a bond of the slab has parted counts apart, as reacted. Reactions, alloying and defects weren't searched for. But for their difference, the energies are of the lower of flat and heaped, and a positive binding is a gain.", "known_errors": "This method missed our own marks against measurements. In r²SCAN+rVV10, dimers' binding on metals had a median error of 47% (0.09 eV; always guessing the measured median gives 34%), too strong in 6 of 14, with the right sign in 10 of 11 changes over 0.1 eV. Lone atoms' binding, nearly all on metals, had a median error of 26% (0.53 eV; always guessing the measured median gives 15%), too strong in 21 of 26, with the right sign in 48 of 62 changes over 0.1 eV. Whether the flat cluster of six is the lower gave the observed wetting in 50 of 59 pairs, and wrongly said 'wets' in 9 and 'does not wet' in 0, while guessing that metals alone are wetted gets 50. No nitride, silica or passivated face was among these. A search of twice the effort from another seed, on 25 random pairs of this sort, ended over 0.1 eV lower for 8 of 129 structures and as much higher for 1 (by at most 1.2 eV, or 11% of that one's binding against free atoms). It found 6 forms that the first hadn't, and missed 3. With a denser mesh (and a metal one layer thicker) or a wider sheet, the binding per atom of 12 clusters of four against free atoms moved by at most 0.09 eV (2%). Heaped less flat moved by at most 0.11 eV (10% of its mean size), but for one case whose new search missed the lowest heap, by 2.0 eV.", "energies_eV": {"binding per atom, against lone adatoms": {"r²SCAN+rVV10": 0.9, "PBEsol": 0.94, "rev-vdW-DF2": 0.87}, "binding of the last atom, against a lone adatom": {"r²SCAN+rVV10": 1.03, "PBEsol": 1.07, "rev-vdW-DF2": 0.88}, "energy per atom over the bulk metal": {"r²SCAN+rVV10": 1.9, "PBEsol": 1.74, "rev-vdW-DF2": 1.64}, "binding per atom, against free atoms": {"r²SCAN+rVV10": 1.27, "PBEsol": 1.34, "rev-vdW-DF2": 1.12}}, "agreement_on_the_sign": {"binding per atom, against lone adatoms": "all 3 methods agree"}, "forms_not_found": {"flat": "Of the flat structures that r²SCAN+rVV10 followed, 4 became heaped."}, "structures_in_r²SCAN+rVV10": {"surface_cell_ang": [[10.65, 0.0], [-5.33, 9.22]], "heaped": {"shape": "planar", "raised_atoms": 1, "distances_between_neighbours_ang": [2.61, 2.61, 2.84], "each_atom's_nearest_in_the_slab_ang": ["H 1.97", "H 3.99", "H 1.98"], "heights_over_the_clean_slab's_highest_atom_but_H_ang": [3.01, 5.2, 3.03], "largest_move_of_a_slab_atom_but_H_ang": 0.03, "bader_charge_e": 0.14, "atoms'_Hirshfeld_moments_muB": [0.2, 0.1, 0.2], "moment_of_the_cell_muB": 0.9, "work_function_eV": 3.25, "binding_within_the_cluster_lifted_off_and_frozen_eV": 2.89, "binding_of_that_frozen_cluster_to_the_slab_eV": 0.92, "distance_to_its_periodic_image_ang": 7.9, "atoms_from_its_middle_ang": ["Ag -0.51 1.32 -0.74", "Ag 0.01 0.01 1.46", "Ag 0.50 -1.34 -0.72"], "nearest_slab_atoms_ang": ["H -1.26 2.35 -2.24", "H 1.37 -2.27 -2.24", "H -1.25 -0.73 -2.26", "H 1.37 0.82 -2.26", "Si -1.27 2.35 -3.78", "Si 1.39 -2.26 -3.78", "H -1.27 -3.79 -2.25"]}}, "lone_adatom": {"binding_against_the_free_atom_eV": {"r²SCAN+rVV10": 0.37, "PBEsol": 0.4, "rev-vdW-DF2": 0.25}, "in_r²SCAN+rVV10": {"each_atom's_nearest_in_the_slab_ang": ["H 2.24, H 2.28, H 2.37"], "heights_over_the_clean_slab's_highest_atom_but_H_ang": [2.97], "largest_move_of_a_slab_atom_but_H_ang": 0.01, "bader_charge_e": 0.0, "atoms'_Hirshfeld_moments_muB": [0.8], "moment_of_the_cell_muB": 1.0, "highest_filled_and_lowest_empty_level_on_the_mesh_from_the_vacuum_eV": [-4.38, -3.78]}}, "free_atom's_unpaired_electrons": {"r²SCAN+rVV10": 1.0, "PBEsol": 1.0, "rev-vdW-DF2": 1.0, "HSE06+D3(BJ)": 1.0}, "bulk_metal_cohesive_energy_eV": {"r²SCAN+rVV10": 3.17, "PBEsol": 3.09, "rev-vdW-DF2": 2.77}, "clean_slab_in_r²SCAN+rVV10": {"band_edges_from_the_vacuum_on_a_3x3_mesh_through_Gamma_eV": [-6.13, -3.29]}, "other_runs": "Those of the lone adatom, the clean slab and the other references are in this pair's record of two atoms, and each smaller cluster's in its own.", "run_times": ["relaxations with a learned potential, and not DFT, 3 runs (123 atoms): 1 to 10 s each on one shared H100.", "search for a cluster's structures on the learned potential PET-MAD-S v1.6.0 (123 atoms): 330 s on 8 vCPUs (Intel Xeon).", "search for a cluster's structures on the learned potential PET-OMat-S v1.0.0 (123 atoms): 440 s on 8 vCPUs (AMD EPYC).", "r²SCAN+rVV10 points of a first look at a cluster, in the DFT code, 4 runs (123 atoms): 74 to 196 s each on 8 vCPUs (AMD EPYC, AMD EPYC 9755, Intel Xeon).", "r²SCAN+rVV10 points of a first look at a cluster (first steps chosen on PET-MAD-S v1.6.0, corrected to them), in the DFT code, 4 runs (123 atoms): 101 to 214 s each on 8 vCPUs (AMD EPYC, Intel Xeon).", "r²SCAN+rVV10 points of a first look at a cluster (first steps chosen on PET-OMat-S v1.0.0, corrected to them), in the DFT code, 5 runs (123 atoms): 123 to 236 s each on 8 vCPUs (AMD EPYC, AMD EPYC 9755, Intel Xeon).", "r²SCAN+rVV10 points that relax a cluster, in the DFT code (123 atoms): 95 s on 8 vCPUs (Intel Xeon).", "r²SCAN+rVV10 points that relax a cluster (first steps chosen on PET-MAD-S v1.6.0, corrected to them), in the DFT code, 3 runs (123 atoms): 87 to 624 s each on 8 vCPUs (AMD EPYC).", "r²SCAN+rVV10 points that relax a cluster (first steps chosen on PET-OMat-S v1.0.0, corrected to them), in the DFT code, 3 runs (123 atoms): 67 to 154 s each on 8 vCPUs (AMD EPYC 9755, Intel Xeon).", "r²SCAN+rVV10 points that relax a cluster, with the search for lower states, in the DFT code (123 atoms): 1,635 s on 16 vCPUs (Intel Xeon).", "r²SCAN+rVV10 points that relax a cluster, with the search for lower states (first steps chosen on PET-OMat-S v1.0.0, corrected to them), in the DFT code (123 atoms): 1,255 s on 16 vCPUs (Intel Xeon).", "r²SCAN+rVV10 points that relax a cluster, with the search for lower states (first steps chosen on PET-MAD-S v1.6.0, corrected to them), in the DFT code (123 atoms): 968 s on 16 vCPUs (Intel Xeon).", "PBEsol points that relax a cluster, with the search for lower states (first steps chosen on PET-MAD-S v1.6.0, corrected to them), in the DFT code (123 atoms): 539 s on 16 vCPUs (Intel Xeon).", "rev-vdW-DF2 points that relax a cluster, with the search for lower states (first steps chosen on PET-MAD-S v1.6.0, corrected to them), in the DFT code (123 atoms): 439 s on 16 vCPUs (AMD EPYC 9755).", "r²SCAN+rVV10 single points of a cluster lifted off its slab, with the search for lower states, in the DFT code (3 atoms): 59 s on 8 vCPUs (AMD EPYC 9755)."]}